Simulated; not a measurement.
{"material": "R-3m KTbS₂(0001) on Pnma SrY₂O₄(100)", "family": "junctions of semiconductors and insulators", "design": {"substrate": "SrY2O4", "film": "KTbS2", "fit": 1}, "method": "One abrupt interface between two stoichiometric slabs in vacuum, at 0 K, with the film strained to the substrate. Indices are on the axes of each space group's standard setting. Each crystal was relaxed beforehand in r²SCAN+rVV10 in VASP. The learned potential PET-MAD ranked its faces and endings, and with D3 chose the arrangement, and but for magnetic metals and some other magnets set the film's thinning and inner displacements and each slab's far face, which DFT holds as they are. r²SCAN+rVV10 in our DFT code (PAW, 480 eV, dipole correction) relaxed up to 6 Å on each side of the interface, and the same atoms of each slab alone, for up to three pairs of endings. The values are those of the pair with the highest work of separation less the cost of its two cuts, which is the potential's less what the bare slabs gain in DFT. Band edges are those of the unstrained bulk crystals in HSE06, plus any spin–orbit shift from r²SCAN in VASP, lined up by the atoms' potentials in each slab's middle, and followed to the interface along any field there.", "check_against_measurements": {"summary": "The valence offsets were compared with published measurements on 103 pairs, whatever face was measured, and the conduction offsets on 40, many of them derived from measured gaps. They were 0.91 and 0.93 eV off (root mean square). Half of the valence offsets were within 0.38 eV, but 19 missed by over 1 eV, and the worst by 3.9 eV. Sorted afterwards, those with a face that is said to be made neutral by a partly filled plane, or with a warning of a field, did no better than predicting no change, and those with a gap of over 6 eV were about 1.2 eV off. The work and the dipole are unchecked. About a fifth of the library was added after this comparison: most of its magnets, ordered alloys and semimetals, every crystal of over 24 atoms, and those with Pr, Nd or a noble gas.", "properties": {"valence offset": {"bar": "missed, with a mean error in a change of 0.92 eV, against a bar of 0.35 and 1.76 for predicting no change", "least_change_taken_as_resolved": "0.95 eV"}, "conduction offset": {"bar": "missed, with a mean error in a change of 0.70 eV, against a bar of 0.35 and 1.42 for predicting no change", "least_change_taken_as_resolved": "0.95 eV"}}}, "known_limit": "Where our DFT code holds a lanthanide's 4f shell in the core, it uses pslibrary's PAW files with an added f projector. That projector was set by agreement with VASP, so a repeat in VASP isn't wholly independent.", "warnings": ["The 4f electrons of Tb are held in the core, as for a trivalent atom, by pslibrary's PAW files with an added f projector that was set by agreement with VASP.", "Only those faces of SrY₂O₄ that have small cells were tried, so it may have one of lower energy.", "Nothing tests how far the two crystals would react in time, or whether this interface could be grown. Other faces, endings or oxygen contents can give very different values."], "caution": "Some of these results are doubtful; see the notes after them.", "substrate": {"formula": "SrY2O4", "space_group": "Pnma", "lattice_lengths_A": [10.03, 3.404, 11.889], "face": "(100)", "cells_in_the_ending": 1, "outer_planes_before_relaxing": "Sr, O at 0.4 Å, O at 1.2 Å, Y₂O at 1.7 Å (the cut goes through a plane of Sr₂, and leaves it partly filled, with Sr)", "on_the_relaxed_bare_face": "each element's outermost atom lies at a depth of 0.0 Å for Sr, 0.2 Å for O and 1.4 Å for Y", "hse06_gap_eV": 5.3, "r2scan_rvv10_gap_without_spin_orbit_coupling_eV": 4.25, "spin_orbit_coupling_included": true, "bare_ionisation_energy_eV": 5.04, "bare_electron_affinity_eV": -0.26}, "film": {"formula": "KTbS2", "space_group": "R-3m", "lattice_lengths_A": [4.038, 4.038, 21.829], "face": "(0001)", "cells_in_the_ending": 2, "outer_planes_before_relaxing": "K, S₂ at 2.1 Å", "on_the_relaxed_bare_face": "each element's outermost atom lies at a depth of 0.0 Å for K, 1.8 Å for S and 3.4 Å for Tb", "note": "The lattice lengths are the unstrained crystal's, and the bare levels the strained film's.", "hse06_gap_eV": 3.14, "r2scan_rvv10_gap_without_spin_orbit_coupling_eV": 2.6, "spin_orbit_coupling_included": true, "bare_ionisation_energy_eV": 2.14, "bare_electron_affinity_eV": -1.0}, "fit": "6 cells of KTbS₂(0001) on 2 of SrY₂O₄(100), with [1-100] along [010], in 80.9 Å² and 184 atoms; the film is strained by −1.9% and −2.7% in the plane and +1.6% along its normal", "values": {"valence_offset_eV": 1.25, "conduction_offset_eV": -0.91, "work_of_separation_J_per_m2": 0.97, "shortest_distance_across_A": 2.6, "interface_dipole_eV": -1.66, "alignment": "straddling (type I), with the lower conduction edge in KTbS₂ and the higher valence edge in KTbS₂"}, "standard_errors": {}, "definitions": {"valence_offset_eV": "The film's valence edge less the substrate's.", "conduction_offset_eV": "The film's conduction edge less the substrate's.", "work_of_separation_J_per_m2": "The energy to part the interface into two relaxed slabs, with the film still strained.", "shortest_distance_across_A": "The shortest distance between an atom of the substrate and one of the film.", "interface_dipole_eV": "How far joining raises the film's levels against the substrate's, from where a common vacuum level puts them."}, "search": ["the learned potential PET-MAD, with D3's dispersion, relaxed 32 placings, and has a work of separation of 1.02 J/m² for this one", "SrY₂O₄ ends, before relaxing and in one cell of its face, in Sr, O at 0.4 Å, O at 1.2 Å, Y₂O at 1.7 Å (the cut goes through a plane of Sr₂, and leaves it partly filled, with Sr)", "KTbS₂(0001) is made neutral by a partly filled outer plane, and ends, before relaxing and in 2 cells of its face, in K, S₂ at 2.1 Å", "the potential has no spin, and was given Y in place of Tb"], "other_endings": [], "bonding": "shortest distance across 2.60 Å (K–O, the film's atom first); contacts within 1.17 times their covalent radii and 0.7 Å of both atoms' shortest: K–O 6.2 per nm² at 2.60–2.99 Å, S–Sr 4.9 per nm² at 2.91–3.40 Å, K–Y 3.7 per nm² at 3.28–3.36 Å", "structure": {"cell_A": [[6.808, 0.0, 0.0], [0.0, 11.888, 0.0], [0.0, 0.0, 56.0]], "symbols": "Sr O O Y Y O O O O Y Y O O Sr Sr O O Y Y O O O O Y Y O O Sr Sr O O Y Y O O O O Y Y O O Sr Sr O O Y Y O O O O Y Y O O Sr Sr O O Y Y O O O O Y Y O O Sr Sr O O Y Y O O O O Y Y O O Sr Sr O O Y Y O O O O Y Y O O Sr Sr O O Y Y O O O O Y Y O O Sr K S S Tb Tb S S K K S S Tb Tb S S K K S S Tb Tb S S K K S S Tb Tb S S K K S S Tb Tb S S K K S S Tb Tb S S K K S S Tb Tb S S K K S S Tb Tb S S K K S S Tb Tb S S K", "substrate_atoms": 112, "positions_from_the_learned_potential_A": [[2.56, 1.92, 6.92], [0.85, 3.63, 7.16], [0.85, 0.22, 7.83], [2.55, 4.66, 8.38], [2.55, 10.6, 8.55], [2.55, 6.8, 8.54], [0.85, 9.46, 9.16], [2.55, 2.53, 9.36], [0.85, 4.97, 9.96], [0.85, 1.36, 10.02], [0.85, 7.28, 9.82], [2.55, 11.65, 10.43], [2.55, 8.06, 11.34], [0.85, 10.02, 11.71], [2.55, 4.23, 11.7], [0.85, 2.06, 12.1], [0.85, 5.71, 12.95], [2.55, 1.33, 13.44], [2.55, 7.26, 13.45], [2.55, 10.97, 13.47], [0.85, 8.52, 14.07], [2.55, 3.37, 14.37], [0.85, 0.92, 14.97], [0.85, 4.63, 14.99], [0.85, 10.56, 15.0], [2.55, 6.18, 15.49], [2.55, 9.8, 16.34], [0.85, 7.73, 16.71], [2.55, 1.78, 16.75], [0.85, 3.86, 17.11], [0.85, 0.23, 17.97], [2.55, 4.62, 18.46], [2.55, 10.57, 18.46], [2.55, 6.87, 18.49], [0.85, 9.32, 19.09], [2.55, 2.57, 19.39], [0.85, 5.02, 19.99], [0.85, 1.31, 20.01], [0.85, 7.27, 20.01], [2.55, 11.66, 20.5], [2.55, 7.99, 21.33], [0.86, 10.16, 21.7], [2.55, 4.09, 21.73], [0.85, 2.15, 22.22], [0.85, 5.68, 22.99], [2.55, 1.37, 23.78], [2.56, 7.32, 23.44], [2.53, 11.02, 23.46], [0.86, 8.54, 23.9], [2.56, 3.47, 24.69], [0.83, 0.83, 25.13], [0.82, 4.75, 24.9], [0.82, 10.5, 24.95], [2.54, 6.22, 25.59], [2.58, 9.58, 26.16], [0.92, 7.83, 26.69], [5.96, 1.92, 6.92], [4.26, 3.63, 7.16], [4.25, 0.22, 7.83], [5.96, 4.66, 8.38], [5.96, 10.6, 8.55], [5.96, 6.8, 8.54], [4.26, 9.46, 9.16], [5.96, 2.53, 9.36], [4.25, 4.97, 9.96], [4.26, 1.36, 10.02], [4.26, 7.28, 9.82], [5.96, 11.65, 10.43], [5.96, 8.06, 11.34], [4.25, 10.02, 11.71], [5.96, 4.23, 11.7], [4.25, 2.06, 12.1], [4.25, 5.71, 12.95], [5.96, 1.33, 13.44], [5.96, 7.26, 13.45], [5.96, 10.97, 13.47], [4.25, 8.52, 14.07], [5.96, 3.37, 14.37], [4.25, 0.92, 14.97], [4.25, 4.63, 14.99], [4.25, 10.56, 15.0], [5.96, 6.18, 15.49], [5.96, 9.8, 16.34], [4.25, 7.73, 16.71], [5.96, 1.78, 16.75], [4.25, 3.86, 17.11], [4.25, 0.23, 17.97], [5.96, 4.62, 18.46], [5.96, 10.57, 18.46], [5.96, 6.87, 18.49], [4.25, 9.32, 19.09], [5.96, 2.57, 19.39], [4.25, 5.02, 19.99], [4.25, 1.31, 20.01], [4.25, 7.27, 20.01], [5.96, 11.66, 20.5], [5.97, 7.99, 21.33], [4.25, 10.17, 21.7], [5.95, 4.11, 21.74], [4.25, 2.13, 22.21], [4.25, 5.69, 23.01], [5.95, 1.35, 23.68], [5.95, 7.35, 23.44], [5.98, 11.0, 23.44], [4.25, 8.59, 23.75], [5.93, 3.45, 24.57], [4.26, 0.8, 25.1], [4.27, 4.81, 24.96], [4.27, 10.45, 24.94], [5.97, 6.26, 25.57], [5.95, 9.55, 26.15], [4.35, 7.95, 27.11], [2.34, 7.74, 49.08], [4.6, 7.74, 47.18], [1.19, 5.76, 47.2], [0.04, 7.74, 45.69], [3.48, 5.76, 45.66], [2.32, 7.74, 44.16], [5.75, 5.76, 44.15], [1.2, 5.76, 42.01], [4.61, 7.74, 42.01], [3.47, 5.76, 39.84], [0.07, 7.74, 39.84], [5.74, 5.76, 38.32], [2.34, 7.74, 38.32], [1.21, 5.76, 36.79], [4.61, 7.74, 36.79], [0.07, 7.74, 34.62], [3.47, 5.76, 34.62], [2.3, 7.71, 32.45], [5.77, 5.75, 32.45], [4.59, 7.74, 31.01], [1.2, 5.75, 30.86], [6.78, 7.74, 29.42], [3.5, 5.83, 29.32], [2.41, 11.81, 27.51], [2.34, 11.7, 49.08], [4.6, 11.7, 47.18], [1.19, 9.72, 47.2], [0.04, 11.7, 45.69], [3.48, 9.72, 45.66], [2.32, 11.7, 44.16], [5.75, 9.72, 44.15], [1.2, 9.72, 42.01], [4.61, 11.7, 42.01], [3.47, 9.72, 39.84], [0.07, 11.7, 39.84], [5.74, 9.72, 38.32], [2.34, 11.7, 38.32], [1.21, 9.72, 36.79], [4.61, 11.7, 36.79], [0.07, 11.7, 34.62], [3.47, 9.72, 34.62], [2.35, 11.69, 32.47], [5.76, 9.7, 32.5], [4.65, 11.67, 30.98], [1.2, 9.72, 30.92], [0.09, 11.71, 29.48], [3.5, 9.69, 29.48], [5.83, 1.58, 27.17], [2.34, 3.77, 49.08], [4.6, 3.78, 47.18], [1.19, 1.79, 47.2], [0.04, 3.77, 45.69], [3.48, 1.79, 45.66], [2.32, 3.78, 44.16], [5.75, 1.8, 44.15], [1.2, 1.8, 42.01], [4.61, 3.78, 42.01], [3.47, 1.8, 39.84], [0.07, 3.78, 39.84], [5.74, 1.8, 38.32], [2.34, 3.78, 38.32], [1.21, 1.8, 36.79], [4.61, 3.78, 36.79], [0.07, 3.78, 34.62], [3.47, 1.8, 34.62], [2.36, 3.81, 32.41], [5.75, 1.82, 32.47], [4.65, 3.8, 30.91], [1.21, 1.79, 30.97], [0.09, 3.75, 29.35], [3.55, 1.79, 29.49], [2.44, 3.64, 27.54]], "relaxed_positions_A": [[2.56, 1.92, 6.92], [0.85, 3.63, 7.16], [0.85, 0.22, 7.83], [2.55, 4.66, 8.38], [2.55, 10.6, 8.55], [2.55, 6.8, 8.54], [0.85, 9.46, 9.16], [2.55, 2.53, 9.36], [0.85, 4.97, 9.96], [0.85, 1.36, 10.02], [0.85, 7.28, 9.82], [2.55, 11.65, 10.43], [2.55, 8.06, 11.34], [0.85, 10.02, 11.71], [2.55, 4.23, 11.7], [0.85, 2.06, 12.1], [0.85, 5.71, 12.95], [2.55, 1.33, 13.44], [2.55, 7.26, 13.45], [2.55, 10.97, 13.47], [0.85, 8.52, 14.07], [2.55, 3.37, 14.37], [0.85, 0.92, 14.97], [0.85, 4.63, 14.99], [0.85, 10.56, 15.0], [2.55, 6.18, 15.49], [2.55, 9.8, 16.34], [0.85, 7.73, 16.71], [2.55, 1.78, 16.75], [0.85, 3.86, 17.11], [0.85, 0.23, 17.97], [2.55, 4.62, 18.46], [2.55, 10.57, 18.46], [2.55, 6.87, 18.49], [0.85, 9.32, 19.09], [2.55, 2.57, 19.39], [0.85, 5.02, 19.99], [0.85, 1.31, 20.01], [0.85, 7.27, 20.01], [2.55, 11.66, 20.5], [2.55, 7.99, 21.33], [0.86, 10.15, 21.69], [2.55, 4.08, 21.73], [0.85, 2.14, 22.22], [0.85, 5.67, 22.99], [2.55, 1.37, 23.78], [2.57, 7.32, 23.43], [2.53, 11.02, 23.46], [0.86, 8.53, 23.91], [2.56, 3.48, 24.66], [0.83, 0.83, 25.13], [0.82, 4.76, 24.9], [0.82, 10.5, 24.94], [2.54, 6.22, 25.59], [2.58, 9.58, 26.16], [0.92, 7.84, 26.66], [5.96, 1.92, 6.92], [4.26, 3.63, 7.16], [4.25, 0.22, 7.83], [5.96, 4.66, 8.38], [5.96, 10.6, 8.55], [5.96, 6.8, 8.54], [4.26, 9.46, 9.16], [5.96, 2.53, 9.36], [4.25, 4.97, 9.96], [4.26, 1.36, 10.02], [4.26, 7.28, 9.82], [5.96, 11.65, 10.43], [5.96, 8.06, 11.34], [4.25, 10.02, 11.71], [5.96, 4.23, 11.7], [4.25, 2.06, 12.1], [4.25, 5.71, 12.95], [5.96, 1.33, 13.44], [5.96, 7.26, 13.45], [5.96, 10.97, 13.47], [4.25, 8.52, 14.07], [5.96, 3.37, 14.37], [4.25, 0.92, 14.97], [4.25, 4.63, 14.99], [4.25, 10.56, 15.0], [5.96, 6.18, 15.49], [5.96, 9.8, 16.34], [4.25, 7.73, 16.71], [5.96, 1.78, 16.75], [4.25, 3.86, 17.11], [4.25, 0.23, 17.97], [5.96, 4.62, 18.46], [5.96, 10.57, 18.46], [5.96, 6.87, 18.49], [4.25, 9.32, 19.09], [5.96, 2.57, 19.39], [4.25, 5.02, 19.99], [4.25, 1.31, 20.01], [4.25, 7.27, 20.01], [5.96, 11.66, 20.5], [5.96, 7.99, 21.33], [4.25, 10.16, 21.69], [5.95, 4.1, 21.74], [4.25, 2.13, 22.21], [4.26, 5.68, 23.02], [5.95, 1.35, 23.67], [5.95, 7.34, 23.44], [5.97, 11.0, 23.44], [4.25, 8.58, 23.77], [5.93, 3.46, 24.57], [4.26, 0.8, 25.1], [4.27, 4.81, 24.96], [4.27, 10.46, 24.93], [5.97, 6.26, 25.56], [5.95, 9.56, 26.14], [4.35, 7.94, 27.07], [2.34, 7.74, 49.1], [4.6, 7.74, 47.2], [1.19, 5.76, 47.23], [0.04, 7.73, 45.72], [3.48, 5.75, 45.68], [2.32, 7.74, 44.18], [5.75, 5.76, 44.18], [1.2, 5.76, 42.03], [4.61, 7.74, 42.03], [3.47, 5.76, 39.86], [0.07, 7.74, 39.86], [5.74, 5.76, 38.34], [2.34, 7.74, 38.34], [1.21, 5.76, 36.81], [4.61, 7.74, 36.81], [0.07, 7.74, 34.64], [3.47, 5.76, 34.64], [2.3, 7.71, 32.47], [5.77, 5.75, 32.47], [4.59, 7.74, 31.02], [1.21, 5.76, 30.87], [6.8, 7.74, 29.42], [3.5, 5.82, 29.34], [2.41, 11.81, 27.5], [2.34, 11.7, 49.1], [4.6, 11.7, 47.2], [1.19, 9.72, 47.23], [0.04, 11.7, 45.72], [3.48, 9.72, 45.68], [2.32, 11.7, 44.18], [5.75, 9.72, 44.18], [1.2, 9.72, 42.03], [4.61, 11.7, 42.03], [3.47, 9.72, 39.86], [0.07, 11.7, 39.86], [5.74, 9.72, 38.34], [2.34, 11.7, 38.34], [1.21, 9.72, 36.81], [4.61, 11.7, 36.81], [0.07, 11.7, 34.64], [3.47, 9.72, 34.64], [2.35, 11.69, 32.49], [5.76, 9.71, 32.52], [4.64, 11.67, 30.98], [1.21, 9.72, 30.92], [0.09, 11.71, 29.47], [3.5, 9.69, 29.48], [5.83, 1.57, 27.13], [2.34, 3.77, 49.1], [4.6, 3.78, 47.2], [1.19, 1.79, 47.23], [0.04, 3.77, 45.72], [3.48, 1.79, 45.68], [2.32, 3.78, 44.18], [5.75, 1.79, 44.18], [1.2, 1.79, 42.03], [4.61, 3.78, 42.03], [3.47, 1.79, 39.86], [0.07, 3.78, 39.86], [5.74, 1.79, 38.34], [2.34, 3.78, 38.34], [1.21, 1.79, 36.81], [4.61, 3.78, 36.81], [0.07, 3.78, 34.64], [3.47, 1.79, 34.64], [2.36, 3.81, 32.44], [5.75, 1.82, 32.49], [4.65, 3.81, 30.92], [1.21, 1.79, 30.98], [0.09, 3.75, 29.35], [3.54, 1.79, 29.49], [2.44, 3.64, 27.52]], "largest_force_eV_per_A": 0.053}, "notes_on_the_results": {"warnings": ["SrY₂O₄'s bare levels, and so the dipole, are those of its partly filled plane, and may be far from a real surface's. So may the line-up, where the crystals hardly bond.", "KTbS₂'s bare levels, and so the dipole, are those of its partly filled plane, and may be far from a real surface's. So may the line-up, where the crystals hardly bond.", "The joined cell has rearranged, moving an atom of K in KTbS₂ by 4.1 Å, and another search could end elsewhere."]}, "run_times": ["structure search with the learned potential PET-MAD and D3 (184 atoms): 513 s on 16 vCPUs (AMD EPYC).", "r²SCAN+rVV10 potentials and edges of a bulk crystal in our DFT code, 2 runs (4 to 28 atoms): 4 to 9 s each on 16 vCPUs (AMD EPYC).", "HSE06 band edges of a bulk crystal in our DFT code (28 atoms): 7 s on 60 vCPUs (AMD EPYC).", "HSE06 band edges of a bulk crystal in our DFT code (4 atoms): 38 s on 16 vCPUs (Intel Xeon).", "r²SCAN+rVV10 relaxation of a slab in our DFT code, 3 runs (72 to 184 atoms): 71 to 557 s each on 16 vCPUs (AMD EPYC).", "r²SCAN+rVV10 single point of a slab in our DFT code, 3 runs (72 to 184 atoms): 22 to 196 s each on 16 vCPUs (AMD EPYC, Intel Xeon)."]}